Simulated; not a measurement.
{"material": "P4₂/mnm MgF₂(100) on Fm-3m ZrO₂(111)", "family": "junctions of semiconductors and insulators", "design": {"substrate": "ZrO2 Fm-3m", "film": "MgF2", "fit": 1}, "method": "One abrupt interface between two stoichiometric slabs in vacuum, at 0 K, with the film strained to the substrate. Each crystal was relaxed beforehand in r²SCAN+rVV10 in VASP. The learned potential PET-MAD ranked its faces and endings, and with D3 chose the arrangement, and but for a ferromagnet set the film's thinning and inner displacements and each slab's far face, which DFT holds as they are. r²SCAN+rVV10 in our DFT code (PAW, 480 eV, dipole correction) relaxed up to 6 Å on each side of the interface, and the same atoms of each slab alone, for up to three pairs of endings. The values are those of the pair with the highest work of separation less what its two cuts cost in the potential. Band edges are those of the unstrained bulk crystals in HSE06, plus any spin–orbit shift from r²SCAN in VASP, lined up by the atoms' potentials in each slab's middle, and followed to the interface along any field there.", "check_against_measurements": {"summary": "The valence offsets were compared with published measurements on 103 pairs, whatever face was measured, and the conduction offsets on 40, many of them derived from measured gaps. They were 0.91 and 0.93 eV off (root mean square). Half of the valence offsets were within 0.38 eV, but 19 missed by over 1 eV, and the worst by 3.9 eV. Sorted afterwards, those with a face that is said to be made neutral by a partly filled plane, or with a warning of a field, did no better than predicting no change, and those with a gap of over 6 eV were about 1.2 eV off. The work and the dipole are unchecked. About a fifth of the library was added after this comparison: most of its magnets, ordered alloys and semimetals, every crystal of over 24 atoms, and those with Pr, Nd or a noble gas.", "properties": {"valence offset": {"bar": "missed, with a mean error in a change of 0.92 eV, against a bar of 0.35 and 1.76 for predicting no change", "least_change_taken_as_resolved": "0.95 eV"}, "conduction offset": {"bar": "missed, with a mean error in a change of 0.70 eV, against a bar of 0.35 and 1.42 for predicting no change", "least_change_taken_as_resolved": "0.95 eV"}}}, "known_limit": "Our DFT code often warns that a k-mesh, which is shifted off Γ, lacks the crystal's symmetry. For 107 bulk crystals with that warning, the HSE06 gaps were within 0.1 eV of VASP's. Its effect on the slabs is untested.", "warnings": ["Nothing tests whether the two crystals would react, or whether this interface could be grown. Other faces, endings or oxygen contents can give very different values."], "substrate": {"formula": "ZrO2", "space_group": "Fm-3m", "lattice_lengths_A": [5.081, 5.081, 5.081], "face": "(111)", "cells_in_the_ending": 1, "outer_planes_before_relaxing": "O, Zr at 0.7 Å, O at 1.5 Å, O at 2.9 Å", "hse06_gap_eV": 5.0, "spin_orbit_coupling_included": true, "bare_ionisation_energy_eV": 7.88, "bare_electron_affinity_eV": 2.88}, "film": {"formula": "MgF2", "space_group": "P4_2/mnm", "lattice_lengths_A": [4.586, 4.586, 3.027], "face": "(100)", "cells_in_the_ending": 1, "outer_planes_before_relaxing": "F, Mg at 0.9 Å, F at 1.8 Å, F at 2.3 Å", "hse06_gap_eV": 9.63, "spin_orbit_coupling_included": false, "bare_ionisation_energy_eV": 11.38, "bare_electron_affinity_eV": 1.75}, "fit": "4 cells of MgF₂(100) on 5 of ZrO₂(111), with [001] along [1-21], in 55.9 Å² and 201 atoms; the film is strained by +2.8% and −2.1% in the plane and +0.1% along its normal", "values": {"valence_offset_eV": -3.2, "conduction_offset_eV": 1.43, "work_of_separation_J_per_m2": 1.26, "shortest_distance_across_A": 1.99, "interface_dipole_eV": 0.3, "alignment": "straddling (type I), with the lower conduction edge in ZrO₂ and the higher valence edge in ZrO₂"}, "standard_errors": {}, "definitions": {"valence_offset_eV": "The film's valence edge less the substrate's.", "conduction_offset_eV": "The film's conduction edge less the substrate's.", "work_of_separation_J_per_m2": "The energy to part the interface into two relaxed slabs, with the film still strained.", "shortest_distance_across_A": "The shortest distance between an atom of the substrate and one of the film.", "interface_dipole_eV": "How far joining raises the film's levels against the substrate's, from where a common vacuum level puts them."}, "search": ["the learned potential PET-MAD, with D3's dispersion, relaxed 32 placings, and has a work of separation of 1.27 J/m² for this one", "ZrO₂ ends, before relaxing and in one cell of its face, in O, Zr at 0.7 Å, O at 1.5 Å, O at 2.9 Å", "MgF₂ ends, before relaxing and in one cell of its face, in F, Mg at 0.9 Å, F at 1.8 Å, F at 2.3 Å"], "other_endings": [], "bonding": "shortest distance across 1.99 Å (Mg–O, the film's atom first); contacts within 1.17 times their covalent radii and 0.7 Å of both atoms' shortest: Mg–O 7.2 per nm² at 1.99–2.13 Å, F–Zr 7.2 per nm² at 2.08–2.39 Å", "structure": {"cell_A": [[0.0, 6.223, 0.0], [-8.982, -3.111, 0.0], [0.0, 0.0, 51.84]], "symbols": "O Zr O O Zr O O Zr O O Zr O O Zr O O Zr O O Zr O O Zr O O Zr O O Zr O O Zr O O Zr O O Zr O O Zr O O Zr O O Zr O O Zr O O Zr O O Zr O O Zr O O Zr O O Zr O O Zr O O Zr O O Zr O O Zr O O Zr O O Zr O O Zr O O Zr O O Zr O O Zr O O Zr O O Zr O O Zr O F Mg F F Mg F F Mg F F Mg F F Mg F F Mg F F Mg F F Mg F F Mg F F Mg F F Mg F F Mg F F Mg F F Mg F F Mg F F Mg F F Mg F F Mg F F Mg F F Mg F F Mg F F Mg F F Mg F F Mg F F Mg F F Mg F F Mg F F Mg F F Mg F F Mg F F Mg F F Mg F", "substrate_atoms": 105, "positions_from_the_learned_potential_A": [[-7.18, 2.07, 6.74], [-7.19, -0.01, 7.53], [-5.39, 1.04, 8.27], [-7.18, -0.0, 9.68], [-5.39, 1.03, 10.43], [-7.18, 2.07, 11.16], [-5.39, 1.04, 12.63], [-7.19, 2.07, 13.36], [-7.19, 0.0, 14.09], [-7.19, 2.07, 15.56], [-7.19, 0.0, 16.29], [-5.39, 1.04, 17.03], [-7.19, 0.0, 18.49], [-5.39, 1.04, 19.23], [-7.19, 2.07, 19.96], [-5.47, 1.15, 21.46], [-7.24, 2.08, 22.13], [-7.28, -0.02, 22.9], [-7.37, 1.97, 24.64], [-6.99, -0.09, 25.04], [-5.46, 1.14, 26.23], [-3.59, 2.07, 6.74], [-3.59, -0.01, 7.53], [-1.79, 1.04, 8.27], [-3.59, -0.0, 9.68], [-1.8, 1.03, 10.43], [-3.59, 2.07, 11.16], [-1.8, 1.04, 12.63], [-3.59, 2.07, 13.36], [-3.59, 0.0, 14.09], [-3.59, 2.07, 15.56], [-3.59, 0.0, 16.29], [-1.8, 1.04, 17.03], [-3.59, 0.0, 18.49], [-1.8, 1.04, 19.23], [-3.59, 2.07, 19.96], [-1.72, 1.16, 21.45], [-3.58, 1.99, 22.15], [-3.58, -0.06, 22.24], [-3.58, 1.76, 24.32], [-3.6, -0.1, 25.34], [-1.72, 1.04, 26.18], [-5.39, -1.04, 6.74], [-5.39, 3.1, 7.53], [-3.59, 4.15, 8.27], [-5.39, 3.11, 9.68], [-3.6, 4.15, 10.43], [-5.39, -1.04, 11.16], [-3.59, 4.15, 12.63], [-5.39, -1.04, 13.36], [-5.39, 3.11, 14.09], [-5.39, -1.04, 15.56], [-5.39, 3.11, 16.29], [-3.59, 4.15, 17.03], [-5.39, 3.11, 18.49], [-3.59, 4.15, 19.23], [-5.39, -1.04, 19.96], [-3.59, 3.96, 21.46], [-5.36, -1.03, 22.13], [-5.53, 3.19, 23.1], [-5.23, -0.38, 24.11], [-5.32, 2.89, 25.12], [-3.62, 4.1, 25.17], [-8.98, -1.04, 6.74], [-0.0, 6.21, 7.53], [-7.18, -2.08, 8.27], [-8.98, 3.11, 9.68], [-7.19, -2.08, 10.43], [-8.98, -1.04, 11.16], [-7.19, -2.07, 12.63], [0.0, 2.07, 13.36], [-0.0, 0.0, 14.09], [0.0, 2.07, 15.56], [-0.0, 0.0, 16.29], [-7.19, -2.07, 17.03], [-0.0, 0.0, 18.49], [-7.19, -2.07, 19.23], [0.0, 2.07, 19.96], [-7.18, -2.09, 21.38], [-8.95, -1.05, 22.13], [-8.9, 3.13, 22.94], [-8.82, -1.13, 24.72], [-0.19, 6.12, 25.16], [-6.23, -1.81, 26.04], [-1.79, 5.19, 6.74], [-1.8, 3.1, 7.53], [-8.98, 1.04, 8.27], [-1.8, 3.11, 9.68], [-0.0, 4.15, 10.43], [-1.8, 5.18, 11.16], [-0.0, 4.15, 12.63], [-1.8, 5.19, 13.36], [-1.8, 3.11, 14.09], [-1.8, 5.19, 15.56], [-1.8, 3.11, 16.29], [-0.0, 4.15, 17.03], [-1.8, 3.11, 18.49], [0.0, 4.15, 19.23], [-1.8, 5.19, 19.96], [-0.01, 4.15, 21.39], [-1.81, 5.17, 22.16], [-1.65, 3.18, 23.12], [-1.93, -0.47, 24.16], [-1.86, 2.89, 25.18], [-1.03, 4.41, 26.21], [-5.18, 4.4, 45.1], [-4.56, 2.84, 44.15], [-3.5, 4.4, 43.31], [-5.8, 2.84, 42.66], [-6.74, -1.83, 41.8], [-3.17, 2.84, 40.93], [-5.41, -1.83, 40.37], [-4.5, 2.84, 39.49], [-3.61, 4.4, 38.6], [-5.85, 2.84, 38.08], [-6.75, -1.82, 37.2], [-3.15, 2.85, 36.31], [-5.39, -1.82, 35.79], [-4.5, 2.84, 34.9], [-3.61, 4.4, 34.01], [-5.85, 2.84, 33.49], [-6.75, -1.82, 32.6], [-3.18, 2.84, 31.73], [-5.44, -1.83, 31.15], [-4.52, 2.85, 30.27], [-3.5, 4.36, 29.49], [-5.81, 2.92, 28.72], [-6.88, -1.78, 27.91], [-3.12, 2.83, 27.22], [-0.69, 4.4, 45.1], [-0.07, 2.84, 44.15], [-7.99, 1.29, 43.31], [-1.31, 2.84, 42.66], [-2.25, 4.4, 41.8], [-7.66, -0.27, 40.93], [-0.92, 4.4, 40.37], [-0.01, 2.84, 39.49], [-8.1, 1.28, 38.6], [-1.36, 2.84, 38.08], [-2.26, 4.4, 37.2], [-7.64, -0.27, 36.31], [-0.9, 4.4, 35.79], [-0.01, 2.84, 34.9], [-8.1, 1.28, 34.01], [-1.36, 2.84, 33.49], [-2.26, 4.4, 32.6], [-7.65, -0.27, 31.74], [-0.91, 4.4, 31.17], [-8.95, -0.26, 30.31], [-8.02, 1.31, 29.45], [-1.24, 2.79, 28.84], [-2.13, 4.36, 28.01], [-7.76, -0.08, 27.11], [-5.18, 1.28, 45.1], [-4.56, -0.27, 44.15], [-3.5, 1.29, 43.31], [-5.8, -0.27, 42.66], [-6.74, 1.29, 41.8], [-3.17, -0.27, 40.93], [-5.41, 1.29, 40.37], [-4.5, -0.27, 39.49], [-3.61, 1.28, 38.6], [-5.85, -0.27, 38.08], [-6.75, 1.29, 37.2], [-3.15, -0.27, 36.31], [-5.39, 1.29, 35.79], [-4.5, -0.27, 34.9], [-3.61, 1.28, 34.01], [-5.85, -0.27, 33.49], [-6.75, 1.29, 32.6], [-3.18, -0.27, 31.72], [-5.45, 1.29, 31.13], [-4.51, -0.3, 30.27], [-3.6, 1.29, 29.46], [-5.85, -0.29, 28.81], [-6.7, 1.34, 27.96], [-3.41, -0.41, 27.4], [-0.69, 1.28, 45.1], [-0.07, 5.95, 44.15], [-7.99, -1.82, 43.31], [-1.31, -0.27, 42.66], [-2.25, 1.29, 41.8], [-7.66, 2.84, 40.93], [-0.92, 1.29, 40.37], [-0.01, 5.95, 39.49], [-8.1, -1.83, 38.6], [-1.36, -0.27, 38.08], [-2.26, 1.29, 37.2], [-7.64, 2.85, 36.31], [-0.9, 1.29, 35.79], [-0.01, 5.95, 34.9], [-8.1, -1.83, 34.01], [-1.36, -0.27, 33.49], [-2.26, 1.29, 32.6], [-7.66, 2.85, 31.74], [-0.92, 1.29, 31.18], [-8.97, 2.85, 30.31], [-8.06, -1.81, 29.45], [-1.31, -0.27, 28.86], [-2.26, 1.26, 28.08], [-7.99, 2.9, 27.15]], "relaxed_positions_A": [[-7.18, 2.07, 6.74], [-7.19, -0.01, 7.53], [-5.39, 1.04, 8.27], [-7.18, -0.0, 9.68], [-5.39, 1.03, 10.43], [-7.18, 2.07, 11.16], [-5.39, 1.04, 12.63], [-7.19, 2.07, 13.36], [-7.19, 0.0, 14.09], [-7.19, 2.07, 15.56], [-7.19, 0.0, 16.29], [-5.39, 1.04, 17.03], [-7.19, 0.0, 18.49], [-5.39, 1.04, 19.23], [-7.19, 2.07, 19.96], [-5.47, 1.15, 21.46], [-7.24, 2.08, 22.14], [-7.27, -0.02, 22.9], [-7.37, 1.96, 24.63], [-6.99, -0.08, 25.04], [-5.46, 1.14, 26.24], [-3.59, 2.07, 6.74], [-3.59, -0.01, 7.53], [-1.79, 1.04, 8.27], [-3.59, -0.0, 9.68], [-1.8, 1.03, 10.43], [-3.59, 2.07, 11.16], [-1.8, 1.04, 12.63], [-3.59, 2.07, 13.36], [-3.59, 0.0, 14.09], [-3.59, 2.07, 15.56], [-3.59, 0.0, 16.29], [-1.8, 1.04, 17.03], [-3.59, 0.0, 18.49], [-1.8, 1.04, 19.23], [-3.59, 2.07, 19.96], [-1.72, 1.16, 21.45], [-3.59, 2.0, 22.16], [-3.58, -0.06, 22.24], [-3.58, 1.74, 24.33], [-3.6, -0.11, 25.36], [-1.71, 1.04, 26.19], [-5.39, -1.04, 6.74], [-5.39, 3.1, 7.53], [-3.59, 4.15, 8.27], [-5.39, 3.11, 9.68], [-3.6, 4.15, 10.43], [-5.39, -1.04, 11.16], [-3.59, 4.15, 12.63], [-5.39, -1.04, 13.36], [-5.39, 3.11, 14.09], [-5.39, -1.04, 15.56], [-5.39, 3.11, 16.29], [-3.59, 4.15, 17.03], [-5.39, 3.11, 18.49], [-3.59, 4.15, 19.23], [-5.39, -1.04, 19.96], [-3.59, 3.97, 21.45], [-5.36, -1.03, 22.14], [-5.52, 3.19, 23.1], [-5.23, -0.38, 24.12], [-5.31, 2.88, 25.12], [-3.62, 4.1, 25.16], [-8.98, -1.04, 6.74], [-0.0, 6.21, 7.53], [-7.18, -2.08, 8.27], [-8.98, 3.11, 9.68], [-7.19, -2.08, 10.43], [-8.98, -1.04, 11.16], [-7.19, -2.07, 12.63], [0.0, 2.07, 13.36], [0.0, 0.0, 14.09], [0.0, 2.07, 15.56], [0.0, 0.0, 16.29], [-7.19, -2.07, 17.03], [0.0, 0.0, 18.49], [-7.19, -2.07, 19.23], [0.0, 2.07, 19.96], [-7.18, -2.09, 21.39], [-8.95, -1.05, 22.14], [-8.9, 3.12, 22.94], [-8.82, -1.13, 24.7], [-0.19, 6.12, 25.16], [-6.21, -1.81, 26.04], [-1.79, 5.19, 6.74], [-1.8, 3.1, 7.53], [-8.98, 1.04, 8.27], [-1.8, 3.11, 9.68], [-0.0, 4.15, 10.43], [-1.8, 5.18, 11.16], [0.0, 4.15, 12.63], [-1.8, 5.19, 13.36], [-1.8, 3.11, 14.09], [-1.8, 5.19, 15.56], [-1.8, 3.11, 16.29], [0.0, 4.15, 17.03], [-1.8, 3.11, 18.49], [0.0, 4.15, 19.23], [-1.8, 5.19, 19.96], [-0.01, 4.15, 21.4], [-1.81, 5.18, 22.16], [-1.66, 3.18, 23.12], [-1.94, -0.46, 24.16], [-1.86, 2.89, 25.19], [-1.05, 4.41, 26.21], [-5.17, 4.4, 45.12], [-4.56, 2.84, 44.17], [-3.5, 4.4, 43.33], [-5.8, 2.84, 42.68], [-6.74, -1.83, 41.82], [-3.17, 2.84, 40.95], [-5.41, -1.83, 40.39], [-4.5, 2.84, 39.51], [-3.61, 4.4, 38.62], [-5.85, 2.84, 38.1], [-6.74, -1.82, 37.22], [-3.15, 2.85, 36.33], [-5.39, -1.82, 35.81], [-4.5, 2.84, 34.92], [-3.61, 4.4, 34.03], [-5.85, 2.84, 33.51], [-6.74, -1.82, 32.62], [-3.18, 2.84, 31.75], [-5.44, -1.83, 31.16], [-4.52, 2.85, 30.29], [-3.5, 4.36, 29.5], [-5.81, 2.92, 28.73], [-6.87, -1.78, 27.91], [-3.12, 2.82, 27.22], [-0.68, 4.4, 45.12], [-0.07, 2.84, 44.17], [-7.99, 1.29, 43.33], [-1.31, 2.84, 42.68], [-2.25, 4.4, 41.82], [-7.66, -0.27, 40.95], [-0.92, 4.4, 40.39], [-0.01, 2.84, 39.51], [-8.1, 1.28, 38.62], [-1.36, 2.84, 38.1], [-2.25, 4.4, 37.22], [-7.64, -0.27, 36.33], [-0.9, 4.4, 35.81], [-0.01, 2.84, 34.92], [-8.1, 1.28, 34.03], [-1.36, 2.84, 33.51], [-2.25, 4.4, 32.62], [-7.65, -0.27, 31.75], [-0.91, 4.4, 31.18], [-8.95, -0.26, 30.32], [-8.02, 1.31, 29.45], [-1.24, 2.79, 28.85], [-2.13, 4.36, 28.02], [-7.76, -0.08, 27.1], [-5.17, 1.28, 45.12], [-4.56, -0.27, 44.17], [-3.5, 1.29, 43.33], [-5.8, -0.27, 42.68], [-6.74, 1.29, 41.82], [-3.17, -0.27, 40.95], [-5.41, 1.29, 40.39], [-4.5, -0.27, 39.51], [-3.61, 1.28, 38.62], [-5.85, -0.27, 38.1], [-6.74, 1.29, 37.22], [-3.15, -0.27, 36.33], [-5.39, 1.29, 35.81], [-4.5, -0.27, 34.92], [-3.61, 1.28, 34.03], [-5.85, -0.27, 33.51], [-6.74, 1.29, 32.62], [-3.17, -0.27, 31.74], [-5.45, 1.29, 31.14], [-4.51, -0.29, 30.28], [-3.6, 1.29, 29.47], [-5.85, -0.28, 28.81], [-6.7, 1.34, 27.96], [-3.41, -0.42, 27.41], [-0.68, 1.28, 45.12], [-0.07, 5.95, 44.17], [-7.99, -1.82, 43.33], [-1.31, -0.27, 42.68], [-2.25, 1.29, 41.82], [-7.66, 2.84, 40.95], [-0.92, 1.29, 40.39], [-0.01, 5.95, 39.51], [-8.1, -1.83, 38.62], [-1.36, -0.27, 38.1], [-2.25, 1.29, 37.22], [-7.64, 2.85, 36.33], [-0.9, 1.29, 35.81], [-0.01, 5.95, 34.92], [-8.1, -1.83, 34.03], [-1.36, -0.27, 33.51], [-2.25, 1.29, 32.62], [-7.65, 2.85, 31.75], [-0.91, 1.29, 31.19], [-8.96, 2.85, 30.32], [-8.06, -1.81, 29.45], [-1.31, -0.27, 28.87], [-2.26, 1.26, 28.09], [-7.99, 2.89, 27.14]], "largest_force_eV_per_A": 0.063}, "run_times": ["structure search with the learned potential PET-MAD and D3 (201 atoms): 570 s on 16 vCPUs (AMD EPYC).", "r²SCAN+rVV10 potentials and edges of a bulk crystal in our DFT code, 2 runs (3 to 6 atoms): 3 s each on 16 vCPUs (AMD EPYC).", "HSE06 band edges of a bulk crystal in our DFT code, 2 runs (3 to 6 atoms): 5 to 7 s each on 16 vCPUs (Intel Xeon).", "r²SCAN+rVV10 relaxation of a slab in our DFT code, 3 runs (96 to 201 atoms): 78 to 274 s each on 16 vCPUs (AMD EPYC).", "r²SCAN+rVV10 single point of a slab in our DFT code, 3 runs (96 to 201 atoms): 49 to 272 s each on 16 vCPUs (AMD EPYC)."]}